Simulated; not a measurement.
{"material": "P6₃/mmc Os(10-10) on Immm Na₂PtO₂(011)", "family": "metals on semiconductors and insulators", "design": {"substrate": "Na2PtO2", "film": "Os", "fit": 1}, "method": "One abrupt interface between two stoichiometric slabs in vacuum, at 0 K, with the film strained to the substrate. Indices are on the axes of each space group's standard setting. Each crystal was relaxed beforehand in r²SCAN+rVV10 in VASP. The learned potential PET-MAD ranked its faces and endings, and with D3 chose the arrangement, and but for magnetic metals and some other magnets set the film's thinning and inner displacements and each slab's far face, which DFT holds as they are. r²SCAN+rVV10 in our DFT code (PAW, 480 eV, dipole correction) relaxed up to 6 Å on each side of the interface, and the same atoms of each slab alone, for up to three pairs of endings. The values are those of the pair with the highest work of separation less the cost of its two cuts, which is the potential's less what the bare slabs gain in DFT. Band edges are those of the unstrained bulk crystals in HSE06, plus any spin–orbit shift from r²SCAN in VASP, lined up by the atoms' potentials in each slab's middle, and followed to the interface along any field there.", "check_against_measurements": {"summary": "The barriers were compared with published measurements on 249 pairs, whatever face was measured and with a pair's two barriers related by its measured gap, and were 0.45 eV off for electrons and 0.53 for holes (root mean square), with the largest misses on wide gaps. Their differences between two substrates under one metal beat predicting none, though for electrons only narrowly without the gaps of over 5 eV, but those between two metals on one substrate didn't: they were 0.44 eV off against 0.38, though 70% of those measured at 0.2 eV or more had the right sign. The works were compared with those of 62 pairs, mostly from liquid drops on ceramics or glass and then raised by 28% (the median by which the solid metals' calculated surface energies exceed their liquids' measured surface tensions), and were 0.76 J/m² too high on average, most of all on nitrides, SiC and diamond, and their differences were worse than predicting none (1.04 against 0.54 J/m²). The dipole is unchecked. Where two metals' barriers were calculated to differ by 0.65 eV or more, the measured difference was typically a third of that, so a ranking of metals is the calculation's, and may not hold in real contacts. The 25 electron barriers that were calculated at 0.6 eV or less, with 1.5 eV or more for holes, were 0.5 eV too low on average. About a fifth of the library was added after this comparison: most of its magnets, ordered alloys and semimetals, every crystal of over 24 atoms, and those with Pr, Nd or a noble gas. Eleven electron barriers with those metals, seven of them Cr's, were then 0.77 eV off, or 0.43 without Cr on BN, which was 2.2 eV too low. Three more were stopped unfinished.", "properties": {"electron barrier": {"bar": "missed, with an error in a change of substrate of 0.63 eV, against a bar of 0.40 and 1.31 for predicting no change", "least_change_taken_as_resolved": "0.65 eV"}, "hole barrier": {"bar": "missed, with an error in a change of substrate of 0.80 eV, against a bar of 0.40 and 1.71 for predicting no change", "least_change_taken_as_resolved": "0.8 eV"}}, "failed": {"a barrier's change between two metals on one substrate": "an error of 0.44 eV, against a bar of 0.40 and 0.38 for predicting no change", "work of separation": "an error in a change of 1.04 J/m², against a bar of 0.45 and 0.54 for predicting no change"}}, "known_limit": "Against measurements of liquid metals on crystals with a gap, this method's works of separation did worse than predicting no change. They are those of ideal, clean faces, and can be many times the measured ones, above all on diamond, SiC and nitrides. Our DFT code often warns that a k-mesh, which is shifted off Γ, lacks the crystal's symmetry. For 107 bulk crystals with that warning, the HSE06 gaps were within 0.1 eV of VASP's. Its effect on the slabs is untested.", "warnings": ["Nothing tests how far the two crystals would react in time, or whether this interface could be grown. Other faces, endings or oxygen contents can give very different values."], "substrate": {"formula": "Na2PtO2", "space_group": "Immm", "lattice_lengths_A": [3.136, 4.539, 9.351], "face": "(011)", "cells_in_the_ending": 1, "outer_planes_before_relaxing": "Na, O at 0.7 Å, Pt at 1.3 Å, O at 1.9 Å", "on_the_relaxed_bare_face": "each element's outermost atom lies at a depth of 0.0 Å for Na, 0.6 Å for O and 1.2 Å for Pt", "hse06_gap_eV": 3.19, "r2scan_rvv10_gap_without_spin_orbit_coupling_eV": 1.97, "spin_orbit_coupling_included": true, "bare_ionisation_energy_eV": 3.05, "bare_electron_affinity_eV": -0.14}, "film": {"formula": "Os", "space_group": "P6_3/mmc", "lattice_lengths_A": [2.728, 2.728, 4.315], "face": "(10-10)", "cells_in_the_ending": 1, "outer_planes_before_relaxing": "Os, Os at 0.8 Å, Os at 2.4 Å", "note": "The lattice lengths are the unstrained crystal's, and the bare levels the strained film's.", "bare_work_function_eV": 5.17}, "fit": "4 cells of Os(10-10) on 3 of Na₂PtO₂(011), with [1-210] along [11-1], in 48.9 Å² and 115 atoms; the film is strained by +4.4% and −0.5% in the plane and −0.8% along its normal", "values": {"electron_barrier_eV": 2.37, "hole_barrier_eV": 0.81, "work_of_separation_J_per_m2": 0.93, "shortest_distance_across_A": 2.84, "interface_dipole_eV": 2.93}, "standard_errors": {}, "definitions": {"electron_barrier_eV": "The substrate's conduction edge less the Fermi level.", "hole_barrier_eV": "The Fermi level less the substrate's valence edge.", "work_of_separation_J_per_m2": "The energy to part the interface into two relaxed slabs, with the film still strained.", "shortest_distance_across_A": "The shortest distance between an atom of the substrate and one of the film.", "interface_dipole_eV": "How far joining raises the film's levels against the substrate's, from where a common vacuum level puts them."}, "search": ["the learned potential PET-MAD, with D3's dispersion, relaxed 32 placings, and has a work of separation of 1.07 J/m² for this one", "Na₂PtO₂ ends, before relaxing and in one cell of its face, in Na, O at 0.7 Å, Pt at 1.3 Å, O at 1.9 Å", "Os ends, before relaxing and in one cell of its face, in Os, Os at 0.8 Å, Os at 2.4 Å"], "other_endings": [], "bonding": "shortest distance across 2.84 Å (Os–Na, the film's atom first); contacts within 1.17 times their covalent radii and 0.7 Å of both atoms' shortest: Os–Na 16.4 per nm² at 2.84–3.41 Å", "structure": {"cell_A": [[1.568, 5.197, 0.0], [-7.84, 5.197, 0.0], [0.0, 0.0, 44.8]], "symbols": "Na O Pt O Na Na O Pt O Na Na O Pt O Na Na O Pt O Na Na O Pt O Na Na O Pt O Na Na O Pt O Na Na O Pt O Na Na O Pt O Na Na O Pt O Na Na O Pt O Na Na O Pt O Na Na O Pt O Na Na O Pt O Na Na O Pt O Na Os Os Os Os Os Os Os Os Os Os Os Os Os Os Os Os Os Os Os Os Os Os Os Os Os Os Os Os Os Os Os Os Os Os Os Os Os Os Os Os", "substrate_atoms": 75, "positions_from_the_learned_potential_A": [[-3.14, 5.21, 6.79], [-4.71, 6.71, 7.42], [-3.14, 7.88, 8.02], [-4.71, 9.06, 8.61], [-4.71, 5.43, 9.37], [-4.71, 8.4, 10.79], [-4.7, 4.75, 11.53], [-3.14, 5.95, 12.11], [-4.7, 7.14, 12.69], [-4.7, 3.47, 13.44], [-4.7, 6.44, 14.87], [-3.14, 7.97, 15.62], [-4.7, 9.16, 16.2], [-4.7, 5.16, 16.77], [-3.14, 6.69, 17.52], [-4.7, 4.45, 18.96], [-3.14, 5.99, 19.7], [-4.7, 7.18, 20.28], [-4.71, 3.16, 20.83], [-6.27, 4.72, 21.63], [-3.16, 7.69, 23.0], [-4.7, 9.2, 23.83], [-4.71, 5.22, 24.31], [-3.13, 6.37, 24.83], [-4.61, 7.85, 25.72], [-6.27, 5.21, 6.79], [-0.0, 1.51, 7.42], [-6.27, 7.88, 8.02], [-0.0, 3.87, 8.61], [-0.01, 0.24, 9.37], [-0.0, 3.2, 10.79], [-6.27, 9.95, 11.53], [-6.27, 5.95, 12.11], [-0.0, 1.94, 12.69], [-6.27, 8.67, 13.44], [0.0, 1.24, 14.87], [-6.27, 7.97, 15.62], [-0.0, 3.96, 16.2], [-6.27, 10.35, 16.77], [-6.27, 6.69, 17.52], [-6.27, 9.65, 18.96], [-6.27, 5.99, 19.7], [-0.0, 1.98, 20.28], [-6.27, 8.36, 20.86], [0.01, 4.72, 21.62], [-6.27, 7.68, 23.08], [0.02, 4.01, 23.8], [-7.83, 5.2, 24.37], [-6.27, 6.37, 24.94], [-0.11, 2.72, 25.74], [0.0, 5.21, 6.79], [-1.57, 6.71, 7.42], [-1.57, 2.68, 8.02], [-3.14, 3.87, 8.61], [-1.58, 5.43, 9.37], [-3.14, 3.2, 10.79], [-1.57, 4.75, 11.53], [-0.0, 5.95, 12.11], [-1.57, 7.14, 12.69], [-1.57, 3.47, 13.44], [-1.57, 6.44, 14.87], [-1.57, 2.77, 15.62], [-3.14, 3.96, 16.2], [-1.57, 5.16, 16.77], [-1.57, 1.49, 17.52], [-1.57, 4.45, 18.96], [0.0, 5.99, 19.7], [-1.57, 7.18, 20.28], [-1.57, 3.16, 20.84], [-3.13, 4.72, 21.59], [-1.55, 2.49, 23.01], [-3.14, 4.03, 23.74], [-1.56, 5.2, 24.3], [-1.57, 1.18, 24.85], [-3.16, 2.64, 25.52], [-1.03, 1.48, 38.01], [-2.79, 3.42, 37.38], [-0.63, 2.77, 35.82], [-2.4, 4.72, 35.05], [-1.03, 1.47, 33.45], [-2.79, 3.42, 32.69], [-0.64, 2.77, 31.09], [-2.39, 4.73, 30.35], [-1.03, 1.48, 28.76], [-2.78, 3.44, 28.17], [-0.25, 4.07, 38.01], [-2.0, 6.02, 37.38], [0.15, 5.37, 35.82], [-3.19, 2.12, 35.05], [-0.24, 4.07, 33.45], [-2.01, 6.02, 32.7], [0.15, 5.37, 31.09], [-1.62, 7.31, 30.33], [-0.24, 4.08, 28.77], [-2.02, 6.02, 28.12], [-3.78, 7.97, 38.01], [-7.1, 4.72, 37.38], [-4.95, 4.07, 35.82], [-6.71, 6.02, 35.05], [-3.77, 7.97, 33.45], [-7.1, 4.72, 32.7], [-4.95, 4.07, 31.09], [-6.72, 6.01, 30.34], [-3.76, 7.98, 28.77], [-7.13, 4.73, 28.11], [-4.56, 5.37, 38.01], [-6.32, 7.32, 37.38], [-4.16, 6.67, 35.82], [-5.93, 8.62, 35.05], [-4.56, 5.37, 33.45], [-6.32, 7.32, 32.69], [-4.17, 6.67, 31.09], [-5.92, 8.62, 30.32], [-4.56, 5.37, 28.76], [-6.31, 7.3, 28.15]], "relaxed_positions_A": [[-3.14, 5.21, 6.79], [-4.71, 6.71, 7.42], [-3.14, 7.88, 8.02], [-4.71, 9.06, 8.61], [-4.71, 5.43, 9.37], [-4.71, 8.4, 10.79], [-4.7, 4.75, 11.53], [-3.14, 5.95, 12.11], [-4.7, 7.14, 12.69], [-4.7, 3.47, 13.44], [-4.7, 6.44, 14.87], [-3.14, 7.97, 15.62], [-4.7, 9.16, 16.2], [-4.7, 5.16, 16.77], [-3.14, 6.69, 17.52], [-4.7, 4.45, 18.96], [-3.14, 5.99, 19.7], [-4.7, 7.18, 20.28], [-4.71, 3.17, 20.84], [-6.27, 4.72, 21.64], [-3.15, 7.67, 22.98], [-4.69, 9.18, 23.86], [-4.7, 5.19, 24.34], [-3.12, 6.34, 24.82], [-4.6, 7.81, 25.74], [-6.27, 5.21, 6.79], [-0.0, 1.51, 7.42], [-6.27, 7.88, 8.02], [-0.0, 3.87, 8.61], [-0.01, 0.24, 9.37], [-0.0, 3.2, 10.79], [-6.27, 9.95, 11.53], [-6.27, 5.95, 12.11], [0.0, 1.94, 12.69], [-6.27, 8.67, 13.44], [0.0, 1.24, 14.87], [-6.27, 7.97, 15.62], [0.0, 3.96, 16.2], [-6.27, 10.35, 16.77], [-6.27, 6.69, 17.52], [-6.27, 9.65, 18.96], [-6.27, 5.99, 19.7], [0.0, 1.98, 20.28], [-6.27, 8.36, 20.87], [0.01, 4.72, 21.62], [-6.26, 7.65, 23.07], [0.02, 3.98, 23.81], [-7.83, 5.17, 24.39], [-6.26, 6.34, 24.95], [-0.1, 2.69, 25.75], [0.0, 5.21, 6.79], [-1.57, 6.71, 7.42], [-1.57, 2.68, 8.02], [-3.14, 3.87, 8.61], [-1.58, 5.43, 9.37], [-3.14, 3.2, 10.79], [-1.57, 4.75, 11.53], [0.0, 5.95, 12.11], [-1.57, 7.14, 12.69], [-1.57, 3.47, 13.44], [-1.57, 6.44, 14.87], [-1.57, 2.77, 15.62], [-3.14, 3.96, 16.2], [-1.57, 5.16, 16.77], [-1.57, 1.49, 17.52], [-1.57, 4.45, 18.96], [0.0, 5.99, 19.7], [-1.57, 7.18, 20.28], [-1.57, 3.17, 20.84], [-3.13, 4.72, 21.59], [-1.54, 2.47, 22.99], [-3.14, 4.0, 23.75], [-1.56, 5.17, 24.31], [-1.56, 1.15, 24.83], [-3.15, 2.62, 25.52], [-1.04, 1.46, 38.03], [-2.8, 3.41, 37.41], [-0.64, 2.76, 35.85], [-2.41, 4.71, 35.08], [-1.04, 1.46, 33.48], [-2.8, 3.41, 32.74], [-0.65, 2.76, 31.11], [-2.41, 4.71, 30.41], [-1.04, 1.46, 28.79], [-2.79, 3.42, 28.22], [-0.26, 4.06, 38.03], [-2.01, 6.01, 37.41], [0.14, 5.36, 35.85], [-3.2, 2.11, 35.08], [-0.25, 4.06, 33.48], [-2.02, 6.01, 32.74], [0.14, 5.36, 31.11], [-1.62, 7.3, 30.39], [-0.25, 4.06, 28.79], [-2.03, 6.01, 28.18], [-3.79, 7.96, 38.03], [-7.11, 4.71, 37.41], [-4.95, 4.06, 35.85], [-6.72, 6.01, 35.08], [-3.78, 7.95, 33.48], [-7.11, 4.71, 32.74], [-4.96, 4.06, 31.12], [-6.72, 5.99, 30.39], [-3.77, 7.96, 28.79], [-7.15, 4.7, 28.16], [-4.57, 5.36, 38.03], [-6.33, 7.31, 37.41], [-4.17, 6.65, 35.85], [-5.94, 8.6, 35.08], [-4.56, 5.36, 33.48], [-6.33, 7.3, 32.74], [-4.18, 6.65, 31.11], [-5.93, 8.61, 30.36], [-4.56, 5.35, 28.79], [-6.31, 7.29, 28.2]], "largest_force_eV_per_A": 0.049}, "run_times": ["structure search with the learned potential PET-MAD and D3 (115 atoms): 187 s on 16 vCPUs (AMD EPYC).", "r²SCAN+rVV10 potentials and edges of a bulk crystal in our DFT code (5 atoms): 5 s on 16 vCPUs (AMD EPYC).", "HSE06 band edges of a bulk crystal in our DFT code (5 atoms): 7 s on 16 vCPUs (AMD EPYC).", "r²SCAN+rVV10 relaxation of a slab in our DFT code, 3 runs (40 to 115 atoms): 49 to 244 s each on 16 vCPUs (AMD EPYC).", "r²SCAN+rVV10 single point of a slab in our DFT code, 3 runs (40 to 115 atoms): 33 to 312 s each on 16 vCPUs (AMD EPYC)."]}